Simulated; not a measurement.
{"reaction": "GeH4 + Al(CH3)3 → GeH3CH3 + AlH(CH3)2", "what": "Exchange of ligands in the gas: H on Ge changes places with CH3 on the Al of Al(CH3)3.", "about": "One reaction of two uncharged molecules in the gas. The first is a precursor for atomic layer or chemical vapour deposition, a fragment of one or the product of its earlier exchanges, and the other a co-reactant, etchant, by-product or radical that it may meet. Such reactions run where doses overlap, and are only analogues of those on a surface. The reaction was listed by rule, so the same pair may react faster in another way, and its molecules may never have been made. Each is taken as a monomer, though some, such as BH3 and many of Al's, dimerise. Formulas show which atoms are joined, and no multiple bonds.", "method": {"program": "PySCF 2.15.1, in Gaussian basis sets with density fitting. Elements beyond Kr have scalar-relativistic core potentials, and lighter ones no relativity.", "search": "The learned potential OrbMol-v2 searched each molecule's shapes, conformers and spins. It sought the path from random guesses with the bonds half made, and by drawing the free molecules together, and followed each saddle down on both sides. Isomers of one complex are taken to interconvert freely.", "structures": "The lowest few forms of each molecule and the lowest path's saddles were relaxed in ωB97X-D3(BJ), in def2-TZVP with def2-SVP on C and H. So were that path's intermediates, and the reactants' complex and the deepest one where the potential binds them by over 34 kJ/mol, in one whole spin. That functional also gave the harmonic vibrations (by finite differences), the dipoles, the Mayer bond orders and the Hirshfeld charges, whose free atoms are spherical, spin-restricted Hartree–Fock ones.", "energies": "Single points on those structures in def2-TZVPD, with no counterpoise correction. ωB97M-V is the main method, and each molecule has the spin that is lowest in it. Open shells are unrestricted, and so is a singlet saddle, pair's complex or molecule with a partly filled d shell, where ωB97X-D3(BJ) finds that lower. Those states were tested for stability only in that functional, from which the others start. The d⁰ molecules of Cr, Ru and Os were tested too, unless a doubt says otherwise, but are taken as open shells only where all four functionals prefer that by 8 kJ/mol or more, since exact exchange favours it. Other singlet molecules are restricted and untested. r²SCAN has no exact exchange, and usually puts barriers too low. Spin–orbit coupling is left out, but for the levels of free O, OH and halogen atoms, which are from separate first-order PBE0 runs in our DFT code.", "CCSD(T)": "On restricted Hartree–Fock orbitals with a frozen core, in def2-TZVPP, plus MP2's change on going to def2-QZVPP. It isn't extrapolated to a complete basis. Transition metals' outer s and p shells, and the d shells of Ga to Br and In to I, are correlated in these valence bases with no counterpoise correction, which overbinds their saddles and complexes (by up to 26 kJ/mol, or 39%, in a few tests in MP2).", "thermal_terms": "Ideal gases at 1 bar, of rigid rotors with unscaled harmonic vibrations, each in one conformer. The entropy of modes under about 100 cm⁻¹ is damped by Grimme's formula. All the methods share these terms.", "rates": "Transition-state theory from the free reactants over each saddle, with Eckart's tunnelling. That is in series with their meeting, as hard spheres 5 Å across, and with the products' parting, by detailed balance with such a meeting (or for a single product, with its falling apart at kT/h). They're forward rates, in the limit of high pressure, with any complex in a steady state. An error of 10 kJ/mol changes one eightfold at 300 °C. The shared entropies' error can be tenfold too, and isn't in the spread."}, "known_errors": ["Against measurements on small molecules, ωB97M-V missed three of our five marks. Its reaction enthalpies are off by 7 kJ/mol on average (8%) in 27 cases with no transition metal, which passed, and by 20 (24%) in 14 with one, which missed. Its 16 rates of abstraction are off threefold on average, which passed. Its 12 other rates are off twentyfold, and their changes between like cases by 106%, which missed. The worst are its only two of transition metals: Ti(NMe2)4 with NH3 is ten million times too slow, for no known reason, and Fe(CO)4 with H2, which changes spin, 20,000 times too fast. Its 20 activation energies are off by 7 kJ/mol (42%), which missed. In that order CCSD(T), which lacks that Ti case, is off by 6%, 16%, elevenfold, eightfold and 21%. Four more cases have no calculated rate. Nearly all the rates are of silanes and germanes, and none is of Mo, W, Ru, Rh or Ir, nor of an exchange between centres, a silylation, an addition to an oxo or a transfer of O.", "In 47 random cases with a rate, most of them small, a separate search from other random starts gave one over ten times higher in 1 (2%), by 300,000 times, and over ten times lower in 2.", "DFT refines only the potential's lowest saddle for a stage, unless that fails. "], "molecules": {"GeH4": {"spin": "singlet", "reacting_bonds": ["Ge–H 1.53 Å, order 0.96"], "charges_e": ["Ge +0.24"], "dipole_D": 0.0, "symmetry_number": 12}, "Al(CH3)3": {"spin": "singlet", "reacting_bonds": ["Al–C 1.96 Å, order 1.05"], "dipole_D": 0.01, "symmetry_number": 6}, "GeH3CH3": {"spin": "singlet", "reacting_bonds": ["Ge–C 1.95 Å, order 1.06"], "charges_e": ["Ge +0.28"], "dipole_D": 0.73, "symmetry_number": 3}, "AlH(CH3)2": {"spin": "singlet", "reacting_bonds": ["Al–H 1.59 Å, order 0.94"], "charges_e": ["Al +0.55"], "dipole_D": 0.75, "symmetry_number": 2}}, "reaction_enthalpy_at_298_K_kJ_mol": {"ωB97M-V": 17.0, "PW6B95-D3(BJ)": 16.5, "PBE0-D3(BJ)": 16.4, "r²SCAN-D4": 19.0, "CCSD(T)": 13.9, "range": "5.1 kJ/mol, 31% of their mean size", "signs": "agree"}, "of_which_zero_point_kJ_mol": 2.7, "reaction_entropy_at_298_K_J_mol_K": 15.8, "ωB97M-V_reaction_free_energy_at_1_bar_kJ_mol": {"100 °C": 10.8, "200 °C": 8.7, "300 °C": 6.6, "400 °C": 4.4}, "paths": [{"whole_spin": "singlet", "tries": 128, "path": "The lowest found. A lower one may exist.", "stages": [{"saddle_between": "the reactants' complex and the products' complex, by descents on the potential, whose saddle is like this one", "imaginary_mode_cm-1": "364i", "enthalpy_over_the_free_reactants_at_298_K_kJ_mol": {"ωB97M-V": 113.6, "PW6B95-D3(BJ)": 103.2, "PBE0-D3(BJ)": 98.5, "r²SCAN-D4": 99.0, "CCSD(T)": 114.3, "range": "15.8 kJ/mol, 15% of their mean size", "signs": "agree"}, "of_which_zero_point_kJ_mol": 11.8, "entropy_at_298_K_J_mol_K": -160.2, "parting": ["Ge–H 1.81 Å, order 0.40", "Al–C 2.10 Å, order 0.64"], "forming": ["Ge–C 2.34 Å, order 0.48", "Al–H 1.67 Å, order 0.48"], "other_bonds_between_the_two": ["Ge–Al 2.70 Å, order 0.30"], "charge_on_the_first_reactants_atoms_e": 0.03, "structure_Å": "Ge 0.00 0.00 0.00; H -0.76 -0.41 -1.29; H -0.92 -0.57 1.12; H 0.73 1.21 -1.12; H 1.37 -0.66 0.17; Al 0.81 2.57 -0.16; C -0.17 1.77 1.52; H -1.27 1.73 1.58; H 0.10 2.80 1.85; H 0.27 1.12 2.29; C -0.40 3.90 -0.91; H -0.54 4.75 -0.22; H -0.03 4.31 -1.86; H -1.41 3.48 -1.11; C 2.68 2.84 0.35; H 3.29 3.17 -0.50; H 2.77 3.60 1.14; H 3.13 1.91 0.74"}]}], "rates": {"°C": [100, 200, 300, 400], "log10_rate_constant_cm3_per_molecule_and_s": {"ωB97M-V": [-30.6, -27.0, -24.6, -22.9], "PW6B95-D3(BJ)": [-29.1, -25.8, -23.7, -22.1], "PBE0-D3(BJ)": [-28.5, -25.3, -23.2, -21.7], "r²SCAN-D4": [-28.5, -25.4, -23.3, -21.8], "CCSD(T)": [-30.7, -27.1, -24.7, -23.0], "range": [2.2, 1.8, 1.5, 1.3]}, "ωB97M-V_log10_chance_per_collision": [-21.1, -17.6, -15.3, -13.6], "ωB97M-V_limited_at_300_°C_by": "a saddle", "ωB97M-V_tunnelling_factor_at_the_highest_saddle": [1.1, 1.1, 1.0, 1.0]}, "run_times": ["search over shapes, conformers and spins, with the learned potential OrbMol-v2, 4 runs (5 to 13 atoms): 10 to 26 s each on 4 vCPUs (AMD EPYC, Intel Xeon).", "ωB97X-D3(BJ) relaxations and vibrations, and single points in four functionals, in PySCF, 4 runs (5 to 13 atoms): 24 to 320 s each on 4 vCPUs (AMD EPYC, Intel Xeon).", "search for a reaction's path, with the learned potential OrbMol-v2, 2 runs (18 atoms): 280 to 378 s each on 16 vCPUs (Intel Xeon).", "ωB97X-D3(BJ) saddle search and vibrations, and single points in four functionals, in PySCF (18 atoms): 492 s on 8 vCPUs (Intel Xeon).", "CCSD(T) in a triple-zeta basis, and MP2 in that and a quadruple-zeta one, in PySCF (18 atoms): 1,547 s on 16 vCPUs (AMD EPYC).", "CCSD(T) in a triple-zeta basis, and MP2 in that and a quadruple-zeta one, in PySCF, 3 runs (5 to 10 atoms): 44 to 158 s each on 4 vCPUs (AMD EPYC, Intel Xeon).", "CCSD(T) in a triple-zeta basis, and MP2 in that and a quadruple-zeta one, in PySCF (13 atoms): 398 s on 8 vCPUs (AMD EPYC)."]}